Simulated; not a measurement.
{"formula": "SrLuGe4N7", "space_group": "P6_3mc", "property": "band gap", "method": {"name": "HSE06, without phonons or spin–orbit coupling, but for the values that name the coupling", "program": "dft", "known_error": "In our tests on 150 semiconductors to which it gave 1 to 4 eV, HSE06 missed the measured gap by 0.3 eV on average, and was up to about 1 eV too narrow in ionic ones."}, "values": {"band_gap_eV": 2.95, "gap_type": "direct", "valence_top_at": "Γ", "conduction_bottom_at": "Γ", "least_direct_gap_eV": 2.95, "band_gap_with_spin_orbit_eV": 2.95}, "structure": {"cell": {"a": 6.211, "c": 10.151}, "sites": [["Sr", "2b", "1/3", "2/3", 0], ["Lu", "2b", "1/3", "2/3", 0.3679], ["Ge", "2a", 0, 0, 0.4409], ["Ge", "6c", 0.1733, 0.8267, 0.6776], ["N", "2a", 0, 0, 0.2491], ["N", "6c", 0.1599, 0.8401, 0.498], ["N", "6c", 0.4957, 0.5043, 0.7354]], "relaxed_in": "r²SCAN", "starting_structure": "a guess, made by putting other elements into another crystal's structure, and relaxing or resizing it with learned potentials"}, "ground_state": {"method": "r²SCAN", "program": "dft", "energy_above_hull_meV_per_atom": 0, "band_gap_eV": 2.11, "magnetic_order": "none"}, "notes_on_the_results": {"notes": ["Spin–orbit coupling doesn't change the gap in r²SCAN on this structure, and so is taken not to change HSE06's."]}, "run_times": {"this_property": ["HSE06 single point with band energies (26 atoms, 48 k-points, bands at 5 k-points): 3.4 min on 16 vCPUs (Intel Xeon).", "r²SCAN+SOC single point with band energies (26 atoms, 48 k-points, with a search for the band edges over many further k-points): 2.4 min on 16 vCPUs (Intel Xeon).", "Together these used 93 vCPU-minutes.", "Of these, the runs added for a study of the band edges with spin–orbit coupling (methods run: r²SCAN+SOC) used 39 vCPU-minutes.", "A calculation may also rest on runs that weren't added for it."]}}